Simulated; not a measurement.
{"material": "P-3m1 CaI₂(0001) on P6₃mc ZnO(11-20)", "family": "junctions of semiconductors and insulators", "design": {"substrate": "ZnO", "film": "CaI2", "fit": 1}, "method": "One abrupt interface between two stoichiometric slabs in vacuum, at 0 K, with the film strained to the substrate. Indices are on the axes of each space group's standard setting. Each crystal was relaxed beforehand in r²SCAN+rVV10 in VASP. The learned potential PET-MAD ranked its faces and endings, and with D3 chose the arrangement, and but for magnetic metals and some other magnets set the film's thinning and inner displacements and each slab's far face, which DFT holds as they are. r²SCAN+rVV10 in our DFT code (PAW, 480 eV, dipole correction) relaxed up to 6 Å on each side of the interface, and the same atoms of each slab alone, for up to three pairs of endings. The values are those of the pair with the highest work of separation less the cost of its two cuts, which is the potential's less what the bare slabs gain in DFT. Band edges are those of the unstrained bulk crystals in HSE06, plus any spin–orbit shift from r²SCAN in VASP, lined up by the atoms' potentials in each slab's middle, and followed to the interface along any field there.", "check_against_measurements": {"summary": "The valence offsets were compared with published measurements on 103 pairs, whatever face was measured, and the conduction offsets on 40, many of them derived from measured gaps. They were 0.91 and 0.93 eV off (root mean square). Half of the valence offsets were within 0.38 eV, but 19 missed by over 1 eV, and the worst by 3.9 eV. Sorted afterwards, those with a face that is said to be made neutral by a partly filled plane, or with a warning of a field, did no better than predicting no change, and those with a gap of over 6 eV were about 1.2 eV off. The work and the dipole are unchecked. About a fifth of the library was added after this comparison: most of its magnets, ordered alloys and semimetals, every crystal of over 24 atoms, and those with Pr, Nd or a noble gas.", "properties": {"valence offset": {"bar": "missed, with a mean error in a change of 0.92 eV, against a bar of 0.35 and 1.76 for predicting no change", "least_change_taken_as_resolved": "0.95 eV"}, "conduction offset": {"bar": "missed, with a mean error in a change of 0.70 eV, against a bar of 0.35 and 1.42 for predicting no change", "least_change_taken_as_resolved": "0.95 eV"}}}, "warnings": ["Nothing tests how far the two crystals would react in time, or whether this interface could be grown. Other faces, endings or oxygen contents can give very different values."], "substrate": {"formula": "ZnO", "space_group": "P6_3mc", "lattice_lengths_A": [3.232, 3.232, 5.202], "face": "(11-20)", "cells_in_the_ending": 1, "outer_planes_before_relaxing": "Zn₂O₂, Zn₂O₂ at 1.6 Å", "on_the_relaxed_bare_face": "each element's outermost atom lies at a depth of 0.0 Å for O and 0.2 Å for Zn", "hse06_gap_eV": 2.52, "r2scan_rvv10_gap_without_spin_orbit_coupling_eV": 1.19, "spin_orbit_coupling_included": true, "bare_ionisation_energy_eV": 7.15, "bare_electron_affinity_eV": 4.62}, "film": {"formula": "CaI2", "space_group": "P-3m1", "lattice_lengths_A": [4.473, 4.473, 6.988], "face": "(0001)", "cells_in_the_ending": 1, "outer_planes_before_relaxing": "I, Ca at 1.8 Å", "on_the_relaxed_bare_face": "each element's outermost atom lies at a depth of 0.0 Å for I and 1.8 Å for Ca", "note": "The lattice lengths are the unstrained crystal's, and the bare levels the strained film's.", "hse06_gap_eV": 4.28, "r2scan_rvv10_gap_without_spin_orbit_coupling_eV": 3.91, "spin_orbit_coupling_included": true, "bare_ionisation_energy_eV": 6.79, "bare_electron_affinity_eV": 2.51}, "fit": "5 cells of CaI₂(0001) on 3 of ZnO(11-20), with [1-100] along [1-101], in 87.4 Å² and 213 atoms; the film is strained by +4.7% and −3.6% in the plane and −0.6% along its normal", "values": {"valence_offset_eV": -0.35, "conduction_offset_eV": 1.4, "work_of_separation_J_per_m2": 0.32, "shortest_distance_across_A": 3.02, "interface_dipole_eV": -0.71, "alignment": "straddling (type I), with the lower conduction edge in ZnO and the higher valence edge in ZnO"}, "standard_errors": {}, "definitions": {"valence_offset_eV": "The film's valence edge less the substrate's.", "conduction_offset_eV": "The film's conduction edge less the substrate's.", "work_of_separation_J_per_m2": "The energy to part the interface into two relaxed slabs, with the film still strained.", "shortest_distance_across_A": "The shortest distance between an atom of the substrate and one of the film.", "interface_dipole_eV": "How far joining raises the film's levels against the substrate's, from where a common vacuum level puts them."}, "search": ["the learned potential PET-MAD, with D3's dispersion, relaxed 32 placings, and has a work of separation of 0.30 J/m² for this one", "ZnO ends, before relaxing and in one cell of its face, in Zn₂O₂, Zn₂O₂ at 1.6 Å", "CaI₂ ends, before relaxing and in one cell of its face, in I, Ca at 1.8 Å"], "other_endings": [], "bonding": "shortest distance across 3.02 Å (I–Zn, the film's atom first); contacts within 1.17 times their covalent radii and 0.7 Å of both atoms' shortest: I–Zn 2.3 per nm² at 3.02 Å", "structure": {"cell_A": [[5.202, 5.598, 0.0], [-10.404, 5.598, 0.0], [0.0, 0.0, 56.0]], "symbols": "Zn Zn O O Zn Zn O O Zn Zn O O Zn Zn O O Zn Zn O O Zn Zn O O Zn Zn O O Zn Zn O O Zn Zn O O Zn Zn O O Zn Zn O O Zn Zn O O Zn Zn O O Zn Zn O O Zn Zn O O Zn Zn O O Zn Zn O O Zn Zn O O Zn Zn O O Zn Zn O O Zn Zn O O Zn Zn O O Zn Zn O O Zn Zn O O Zn Zn O O Zn Zn O O Zn Zn O O Zn Zn O O Zn Zn O O Zn Zn O O Zn Zn O O Zn Zn O O Zn Zn O O Zn Zn O O Zn Zn O O Zn Zn O O Zn Zn O O Zn Zn O O Zn Zn O O Zn Zn O O Zn Zn O O Zn Zn O O I Ca I I Ca I I Ca I I Ca I I Ca I I Ca I I Ca I I Ca I I Ca I I Ca I I Ca I I Ca I I Ca I I Ca I I Ca I", "substrate_atoms": 168, "positions_from_the_learned_potential_A": [[-5.34, 6.31, 7.73], [-7.94, 4.9, 7.73], [-1.96, 6.58, 7.49], [-4.56, 10.23, 7.49], [-5.2, 9.29, 9.06], [-2.6, 7.51, 9.06], [-1.97, 9.36, 9.11], [-4.57, 7.44, 9.11], [-5.21, 6.51, 10.74], [-7.81, 4.68, 10.74], [-1.98, 6.55, 10.7], [-4.58, 10.25, 10.71], [-5.2, 9.33, 12.33], [-2.6, 7.46, 12.33], [-1.97, 9.33, 12.33], [-4.57, 7.46, 12.33], [-5.2, 6.53, 13.94], [-7.8, 4.66, 13.94], [-1.97, 6.53, 13.94], [-4.57, 10.26, 13.94], [-5.2, 9.33, 15.56], [-2.6, 7.46, 15.56], [-1.97, 9.33, 15.56], [-4.57, 7.46, 15.56], [-5.2, 6.53, 17.18], [-7.8, 4.66, 17.18], [-1.97, 6.53, 17.18], [-4.57, 10.26, 17.18], [-5.2, 9.33, 18.79], [-2.6, 7.46, 18.79], [-1.97, 9.33, 18.79], [-4.57, 7.46, 18.79], [-5.2, 6.53, 20.41], [-7.8, 4.66, 20.41], [-1.97, 6.53, 20.41], [-4.57, 10.26, 20.41], [-5.2, 9.33, 22.02], [-2.6, 7.46, 22.02], [-1.97, 9.33, 22.02], [-4.57, 7.46, 22.02], [-5.19, 6.53, 23.64], [-7.8, 4.66, 23.64], [-1.97, 6.53, 23.62], [-4.57, 10.26, 23.63], [-5.2, 9.31, 25.23], [-2.6, 7.47, 25.22], [-1.98, 9.34, 25.26], [-4.57, 7.45, 25.25], [-5.2, 6.49, 26.89], [-7.79, 4.69, 26.91], [-1.95, 6.53, 26.83], [-4.56, 10.23, 26.87], [-5.29, 9.12, 28.29], [-2.72, 7.64, 28.21], [-1.96, 9.33, 28.47], [-4.55, 7.4, 28.47], [-0.14, 0.71, 7.73], [2.47, 4.9, 7.73], [-7.16, 6.58, 7.49], [0.64, 4.63, 7.49], [-0.0, 3.69, 9.06], [-7.8, 7.51, 9.06], [3.23, 3.76, 9.11], [0.63, 1.84, 9.11], [-0.01, 0.92, 10.74], [2.59, 4.68, 10.74], [-7.19, 6.55, 10.7], [0.62, 4.65, 10.71], [0.0, 3.73, 12.33], [-7.8, 7.46, 12.33], [3.23, 3.73, 12.33], [0.63, 1.87, 12.33], [0.0, 0.93, 13.94], [2.6, 4.66, 13.94], [-7.18, 6.53, 13.94], [0.63, 4.66, 13.94], [0.0, 3.73, 15.56], [-7.8, 7.46, 15.56], [3.23, 3.73, 15.56], [0.63, 1.87, 15.56], [0.0, 0.93, 17.18], [2.6, 4.66, 17.18], [-7.18, 6.53, 17.18], [0.63, 4.66, 17.18], [0.0, 3.73, 18.79], [-7.8, 7.46, 18.79], [3.23, 3.73, 18.79], [0.63, 1.87, 18.79], [0.0, 0.93, 20.41], [2.6, 4.66, 20.41], [-7.18, 6.53, 20.41], [0.63, 4.66, 20.41], [0.0, 3.73, 22.02], [-7.8, 7.46, 22.02], [3.23, 3.73, 22.02], [0.63, 1.87, 22.02], [0.0, 0.93, 23.64], [2.61, 4.67, 23.64], [-7.17, 6.53, 23.63], [0.64, 4.67, 23.63], [0.01, 3.72, 25.22], [-7.8, 7.47, 25.22], [3.23, 3.74, 25.25], [0.63, 1.85, 25.25], [0.01, 0.88, 26.89], [2.62, 4.71, 26.89], [-7.17, 6.54, 26.85], [0.65, 4.66, 26.85], [-0.15, 3.53, 28.19], [-7.92, 7.7, 28.21], [3.28, 3.79, 28.45], [0.64, 1.85, 28.44], [-0.14, 6.31, 7.73], [-2.74, 4.9, 7.73], [3.24, 6.58, 7.49], [-4.56, 4.63, 7.49], [-5.2, 3.69, 9.06], [-2.6, 1.91, 9.06], [-1.97, 3.76, 9.11], [0.63, 7.44, 9.11], [-0.01, 6.51, 10.74], [-2.61, 4.68, 10.74], [3.22, 6.55, 10.7], [-4.58, 4.65, 10.71], [-5.2, 3.73, 12.33], [-2.6, 1.87, 12.33], [-1.97, 3.73, 12.33], [0.63, 7.46, 12.33], [0.0, 6.53, 13.94], [-2.6, 4.66, 13.94], [3.23, 6.53, 13.94], [-4.57, 4.66, 13.94], [-5.2, 3.73, 15.56], [-2.6, 1.87, 15.56], [-1.97, 3.73, 15.56], [0.63, 7.46, 15.56], [0.0, 6.53, 17.18], [-2.6, 4.66, 17.18], [3.23, 6.53, 17.18], [-4.57, 4.66, 17.18], [-5.2, 3.73, 18.79], [-2.6, 1.87, 18.79], [-1.97, 3.73, 18.79], [0.63, 7.46, 18.79], [0.0, 6.53, 20.41], [-2.6, 4.66, 20.41], [3.23, 6.53, 20.41], [-4.57, 4.66, 20.41], [-5.2, 3.73, 22.02], [-2.6, 1.87, 22.02], [-1.97, 3.73, 22.02], [0.63, 7.46, 22.02], [0.01, 6.53, 23.64], [-2.6, 4.66, 23.64], [3.23, 6.53, 23.63], [-4.57, 4.66, 23.63], [-5.2, 3.71, 25.23], [-2.6, 1.88, 25.23], [-1.97, 3.74, 25.26], [0.63, 7.45, 25.25], [0.02, 6.52, 26.91], [-2.61, 4.68, 26.9], [3.24, 6.56, 26.86], [-4.57, 4.65, 26.85], [-5.3, 3.57, 28.3], [-2.69, 2.04, 28.31], [-1.97, 3.78, 28.48], [0.66, 7.45, 28.46], [-0.06, 2.87, 48.51], [-9.78, 5.9, 46.75], [-8.07, 7.81, 44.98], [-0.1, 3.04, 41.54], [-9.83, 6.06, 39.77], [-8.11, 7.96, 38.0], [-0.24, 3.29, 34.64], [0.53, 0.67, 33.07], [2.23, 2.54, 31.31], [-3.18, 6.23, 48.51], [-2.5, 3.66, 46.75], [-0.78, 5.57, 44.98], [-3.23, 6.4, 41.54], [-2.54, 3.82, 39.77], [-0.82, 5.72, 38.0], [-3.16, 6.58, 34.48], [-2.55, 4.0, 32.67], [-0.78, 5.91, 30.99], [0.98, 7.34, 48.51], [1.66, 4.78, 46.75], [-1.82, 1.09, 44.98], [0.94, 7.52, 41.54], [1.62, 4.94, 39.77], [-1.86, 1.24, 38.0], [0.89, 7.79, 34.51], [1.56, 5.15, 32.93], [-1.84, 1.31, 31.1], [-6.3, 9.58, 48.51], [-5.62, 7.01, 46.75], [-3.9, 8.93, 44.98], [-6.35, 9.75, 41.54], [-5.67, 7.18, 39.77], [-3.94, 9.08, 38.0], [3.98, 4.33, 34.72], [-5.67, 7.41, 32.92], [-4.09, 9.45, 31.15], [-7.34, 5.11, 48.51], [-1.46, 8.13, 46.75], [-4.94, 4.45, 44.98], [-7.39, 5.28, 41.54], [-1.5, 8.3, 39.77], [-4.99, 4.6, 38.0], [-7.33, 5.38, 34.6], [-1.51, 8.51, 32.66], [-4.99, 4.92, 30.98]], "relaxed_positions_A": [[-5.34, 6.31, 7.73], [-7.94, 4.9, 7.73], [-1.96, 6.58, 7.49], [-4.56, 10.23, 7.49], [-5.2, 9.29, 9.06], [-2.6, 7.51, 9.06], [-1.97, 9.36, 9.11], [-4.57, 7.44, 9.11], [-5.21, 6.51, 10.74], [-7.81, 4.68, 10.74], [-1.98, 6.55, 10.7], [-4.58, 10.25, 10.71], [-5.2, 9.33, 12.33], [-2.6, 7.46, 12.33], [-1.97, 9.33, 12.33], [-4.57, 7.46, 12.33], [-5.2, 6.53, 13.94], [-7.8, 4.66, 13.94], [-1.97, 6.53, 13.94], [-4.57, 10.26, 13.94], [-5.2, 9.33, 15.56], [-2.6, 7.46, 15.56], [-1.97, 9.33, 15.56], [-4.57, 7.46, 15.56], [-5.2, 6.53, 17.18], [-7.8, 4.66, 17.18], [-1.97, 6.53, 17.18], [-4.57, 10.26, 17.18], [-5.2, 9.33, 18.79], [-2.6, 7.46, 18.79], [-1.97, 9.33, 18.79], [-4.57, 7.46, 18.79], [-5.2, 6.53, 20.41], [-7.8, 4.66, 20.41], [-1.97, 6.53, 20.41], [-4.57, 10.26, 20.41], [-5.2, 9.33, 22.02], [-2.6, 7.46, 22.02], [-1.97, 9.33, 22.02], [-4.57, 7.46, 22.02], [-5.2, 6.53, 23.64], [-7.8, 4.66, 23.64], [-1.97, 6.53, 23.63], [-4.57, 10.26, 23.64], [-5.2, 9.31, 25.23], [-2.6, 7.47, 25.22], [-1.98, 9.34, 25.26], [-4.57, 7.45, 25.25], [-5.2, 6.49, 26.89], [-7.79, 4.69, 26.91], [-1.96, 6.53, 26.84], [-4.56, 10.24, 26.87], [-5.29, 9.13, 28.29], [-2.72, 7.63, 28.22], [-1.96, 9.33, 28.46], [-4.56, 7.4, 28.47], [-0.14, 0.71, 7.73], [2.47, 4.9, 7.73], [-7.16, 6.58, 7.49], [0.64, 4.63, 7.49], [-0.0, 3.69, 9.06], [-7.8, 7.51, 9.06], [3.23, 3.76, 9.11], [0.63, 1.84, 9.11], [-0.01, 0.92, 10.74], [2.59, 4.68, 10.74], [-7.19, 6.55, 10.7], [0.62, 4.65, 10.71], [0.0, 3.73, 12.33], [-7.8, 7.46, 12.33], [3.23, 3.73, 12.33], [0.63, 1.87, 12.33], [0.0, 0.93, 13.94], [2.6, 4.66, 13.94], [-7.18, 6.53, 13.94], [0.63, 4.66, 13.94], [0.0, 3.73, 15.56], [-7.8, 7.46, 15.56], [3.23, 3.73, 15.56], [0.63, 1.87, 15.56], [0.0, 0.93, 17.18], [2.6, 4.66, 17.18], [-7.18, 6.53, 17.18], [0.63, 4.66, 17.18], [0.0, 3.73, 18.79], [-7.8, 7.46, 18.79], [3.23, 3.73, 18.79], [0.63, 1.87, 18.79], [0.0, 0.93, 20.41], [2.6, 4.66, 20.41], [-7.18, 6.53, 20.41], [0.63, 4.66, 20.41], [0.0, 3.73, 22.02], [-7.8, 7.46, 22.02], [3.23, 3.73, 22.02], [0.63, 1.87, 22.02], [0.0, 0.93, 23.64], [2.61, 4.67, 23.64], [-7.17, 6.53, 23.63], [0.63, 4.67, 23.63], [0.0, 3.72, 25.22], [-7.8, 7.48, 25.22], [3.23, 3.74, 25.25], [0.63, 1.85, 25.25], [0.01, 0.89, 26.89], [2.61, 4.71, 26.89], [-7.17, 6.54, 26.85], [0.64, 4.66, 26.85], [-0.15, 3.54, 28.22], [-7.92, 7.69, 28.22], [3.27, 3.78, 28.45], [0.64, 1.85, 28.44], [-0.14, 6.31, 7.73], [-2.74, 4.9, 7.73], [3.24, 6.58, 7.49], [-4.56, 4.63, 7.49], [-5.2, 3.69, 9.06], [-2.6, 1.91, 9.06], [-1.97, 3.76, 9.11], [0.63, 7.44, 9.11], [-0.01, 6.51, 10.74], [-2.61, 4.68, 10.74], [3.22, 6.55, 10.7], [-4.58, 4.65, 10.71], [-5.2, 3.73, 12.33], [-2.6, 1.87, 12.33], [-1.97, 3.73, 12.33], [0.63, 7.46, 12.33], [0.0, 6.53, 13.94], [-2.6, 4.66, 13.94], [3.23, 6.53, 13.94], [-4.57, 4.66, 13.94], [-5.2, 3.73, 15.56], [-2.6, 1.87, 15.56], [-1.97, 3.73, 15.56], [0.63, 7.46, 15.56], [0.0, 6.53, 17.18], [-2.6, 4.66, 17.18], [3.23, 6.53, 17.18], [-4.57, 4.66, 17.18], [-5.2, 3.73, 18.79], [-2.6, 1.87, 18.79], [-1.97, 3.73, 18.79], [0.63, 7.46, 18.79], [0.0, 6.53, 20.41], [-2.6, 4.66, 20.41], [3.23, 6.53, 20.41], [-4.57, 4.66, 20.41], [-5.2, 3.73, 22.02], [-2.6, 1.87, 22.02], [-1.97, 3.73, 22.02], [0.63, 7.46, 22.02], [0.01, 6.53, 23.64], [-2.6, 4.66, 23.64], [3.23, 6.53, 23.63], [-4.57, 4.66, 23.63], [-5.21, 3.71, 25.23], [-2.6, 1.88, 25.23], [-1.97, 3.74, 25.26], [0.63, 7.45, 25.25], [0.01, 6.51, 26.9], [-2.61, 4.69, 26.9], [3.24, 6.56, 26.86], [-4.57, 4.64, 26.85], [-5.3, 3.57, 28.3], [-2.7, 2.03, 28.3], [-1.98, 3.78, 28.49], [0.65, 7.45, 28.46], [-0.04, 2.88, 48.55], [-9.76, 5.91, 46.79], [-8.05, 7.82, 45.02], [-0.08, 3.05, 41.57], [-9.81, 6.07, 39.8], [-8.09, 7.97, 38.03], [-0.23, 3.29, 34.65], [0.53, 0.67, 33.06], [2.24, 2.54, 31.32], [-3.16, 6.24, 48.55], [-2.48, 3.67, 46.79], [-0.76, 5.58, 45.02], [-3.21, 6.41, 41.57], [-2.52, 3.83, 39.8], [-0.8, 5.73, 38.03], [-3.17, 6.57, 34.51], [-2.55, 4.01, 32.68], [-0.8, 5.93, 31.0], [1.0, 7.36, 48.55], [1.68, 4.79, 46.79], [-1.8, 1.1, 45.02], [0.96, 7.53, 41.57], [1.64, 4.95, 39.8], [-1.84, 1.26, 38.03], [0.9, 7.79, 34.53], [1.55, 5.16, 32.91], [-1.84, 1.33, 31.11], [-6.28, 9.6, 48.55], [-5.6, 7.03, 46.79], [-3.88, 8.94, 45.02], [-6.33, 9.77, 41.57], [-5.65, 7.19, 39.8], [-3.92, 9.09, 38.03], [3.98, 4.34, 34.73], [-5.67, 7.41, 32.92], [-4.08, 9.44, 31.17], [-7.32, 5.12, 48.55], [-1.44, 8.15, 46.79], [-4.92, 4.46, 45.02], [-7.37, 5.29, 41.57], [-1.48, 8.31, 39.8], [-4.97, 4.62, 38.03], [-7.33, 5.38, 34.62], [-1.51, 8.51, 32.68], [-4.99, 4.91, 30.99]], "largest_force_eV_per_A": 0.016}, "run_times": ["structure search with the learned potential PET-MAD and D3 (213 atoms): 511 s on 16 vCPUs (AMD EPYC).", "r²SCAN+rVV10 potentials and edges of a bulk crystal in our DFT code, 2 runs (3 to 4 atoms): 3 to 4 s each on 16 vCPUs (AMD EPYC).", "HSE06 band edges of a bulk crystal in our DFT code, 2 runs (3 to 4 atoms): 5 to 13 s each on 16 vCPUs (AMD EPYC, Intel Xeon).", "r²SCAN+rVV10 relaxation of a slab in our DFT code, 3 runs (45 to 213 atoms): 14 to 373 s each on 16 vCPUs (AMD EPYC).", "r²SCAN+rVV10 single point of a slab in our DFT code, 3 runs (45 to 213 atoms): 13 to 874 s each on 16 vCPUs (AMD EPYC, Intel Xeon)."]}